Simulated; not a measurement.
{"formula": "BaPd4Zn8", "space_group": "I4/mmm", "property": "Bader charges", "method": {"name": "r²SCAN, with Bader's analysis of the density", "program": "our DFT code", "known_error": "In our tests on over 100 crystals, our DFT code's and VASP's mean charges of an element differed by 0.01 e in the median, and by about 0.3 e at most, in perchlorates, where our DFT code's match a calculation with all the electrons."}, "notes": ["A Bader charge is not an oxidation state: in a salt it's usually smaller, and in an alloy it also counts how the atoms share the space.", "Our own script averages the atoms' charges, and gives any maximum of the density on a bond between two like atoms of a non-metal or metalloid to those atoms.", "Electrons between the atoms, as in an electride, count as an atom's unless the density has a maximum there."], "structure": {"cell": {"a": 8.92, "c": 5.453}, "sites": [["Ba", "2a", 0, 0, 0], ["Pd", "8f", 0.25, 0.25, 0.25], ["Zn", "8i", 0.3543, 0, 0], ["Zn", "8j", 0.2627, 0.5, 0]], "relaxed_in": "r²SCAN", "starting_structure": "a guess, made by putting other elements into a known structure and scaling its cell"}, "values": {"mean_charges_e": {"Ba": 1.2, "Pd": -0.64, "Zn": 0.17}, "mean_basin_volumes_Å3": {"Ba": 23.4, "Pd": 18.8, "Zn": 14.8}}, "ground_state": {"method": "r²SCAN", "program": "our DFT code", "energy_above_hull_meV_per_atom": 91, "magnetic_order": "none"}, "run_times": {"this_property": ["Our DFT code, r²SCAN single point with Bader charges (13 atoms, 384 k-points): 21 s on 4 vCPUs (AMD EPYC)."]}}